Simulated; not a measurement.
{"formula": "FrLiCm2O4", "space_group": "Cmcm", "property": "Bader charges", "method": {"name": "r²SCAN, with Bader's analysis of the density", "program": "our DFT code", "known_error": "In our tests on over 100 crystals, our DFT code's and VASP's mean charges of an element differed by 0.01 e in the median, and by about 0.3 e at most, in perchlorates, where our DFT code's match a calculation with all the electrons."}, "notes": ["Sites are numbered by element in the order of the structure's list, and are given only where an element's atoms differ by 0.05 e or more.", "A Bader charge is not an oxidation state: in a salt it's usually smaller, and in an alloy it also counts how the atoms share the space.", "Our own script averages the atoms' charges, and gives any maximum of the density on a bond between two like atoms of a non-metal or metalloid to those atoms.", "The values leave out spin–orbit coupling.", "The remaining notes are on the crystal's structure and ground state.", "Nearly all the compounds of Cm and Fr from which the hull is built are copies of like elements' compounds, so a missing competing phase is likelier than usual.", "The gap in r²SCAN is typically 20 to 30% too narrow, by our tests.", "With spin–orbit coupling a gap in r²SCAN is usually too narrow, so it needn't be nearer the real one than the gap without.", "r²SCAN can choose the wrong magnetic order, or give one to a crystal that really has none."], "caution": "The crystal's structure or ground state is in some doubt; see the notes after the results.", "values": {"mean_charges_e": {"Fr": 0.79, "Li": 0.88, "Cm": 2.01, "O": -1.42}, "charges_of_unlike_sites_e": {"O1": -1.43, "O2": -1.46, "O3": -1.41}, "mean_basin_volumes_Å3": {"Fr": 33.2, "Li": 2.9, "Cm": 18.3, "O": 15.3}}, "structure": {"cell": {"a": 3.631, "b": 12.376, "c": 11.932}, "sites": [["Fr", "4c", 0, 0.0977, 0.25], ["Li", "4c", 0, 0.8157, 0.25], ["Cm", "8f", 0, 0.366, 0.0567], ["O", "4a", 0, 0, 0], ["O", "4c", 0, 0.3844, 0.25], ["O", "8f", 0, 0.2441, 0.5968]], "relaxed_in": "r²SCAN", "starting_structure": "a guess, made by putting other elements into another crystal's structure, with its cell estimated from like compounds, by learned potentials and a fit to DFT's volumes"}, "ground_state": {"method": "r²SCAN", "program": "our DFT code", "energy_above_hull_meV_per_atom": 0, "magnetic_order": "antiferromagnetic"}, "notes_on_the_results": {"notes": ["The remaining notes are on the crystal's structure and ground state.", "The ground state's band edges weren't searched for again with spin–orbit coupling, so its gap with that may be too wide."]}, "run_times": {"this_property": ["Our DFT code, r²SCAN single point with Bader charges (32 atoms, 96 k-points, spin-polarised): 76 s on 16 vCPUs (Intel Xeon)."]}}